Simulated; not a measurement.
{"series": "Ordered monolayers: R–COOH → RCOO* + ½ H₂; bare Mo(110); 3.58 molecules per nm²", "what_changes": "the tail", "about": "These values are gathered from the members' own records, and the series may have further members that aren't given here. A pair of members is compared in the methods that have both. The methods disagree on it if two put it in opposite orders, each by more than any stated margin, and it's otherwise too close to tell if one is within that margin. Signs are counted likewise. A percentage is null where the mean size is within the margin. Agreement between methods doesn't show that they're right.", "quantities": [{"quantity": "the energy of the equation, per molecule, in eV", "methods_and_checks": ["Plane-wave PAW DFT in VASP 6.6.1, at 0 K with no vibrations. rev-vdW-DF2 relaxed the structures, and r²SCAN+rVV10, optB88-vdW and BEEF-vdW are single points on those. These calculations missed our marks against measured monolayers, as their changes of work function are off by 69 to 87%, mostly too negative, and their energies are unchecked. A second, harder search of 55 random layers found a packing over 0.1 eV lower for 3 of them, by up to 0.3 eV (16%). It moved their changes of work function, which depend strongly on the packing, by about 0.14 eV (12%) on average, and by up to 1.6 eV."], "members": [{"member": "R = ethyl", "note": "A carboxylate has bent over, and binds through its carbon too, with two single C–O bonds. Its dipole is unlike the upright form's.", "rev-vdW-DF2": -2.43, "r²SCAN+rVV10": -2.57, "optB88-vdW": -2.49, "BEEF-vdW": -1.85}, {"member": "R = butyl", "note": "A carboxylate has bent over, and binds through its carbon too, with two single C–O bonds. Its dipole is unlike the upright form's.", "rev-vdW-DF2": -2.64, "r²SCAN+rVV10": -2.78, "optB88-vdW": -2.77, "BEEF-vdW": -2.02}, {"member": "R = 1H,1H,2H,2H-perfluorohexyl", "note": "A carboxylate has bent over, and binds through its carbon too, with two single C–O bonds. Its dipole is unlike the upright form's.", "rev-vdW-DF2": -2.71, "r²SCAN+rVV10": -3.01, "optB88-vdW": -3.0, "BEEF-vdW": -2.23}, {"member": "R = phenyl", "note": "A carboxylate has bent over, and binds through its carbon too. Its dipole is unlike the upright form's. A ring has leant over, and binds the metal through its own carbons, so its values are unlike an upright layer's, which in BEEF-vdW is often the lower.", "rev-vdW-DF2": -3.18, "r²SCAN+rVV10": -3.44, "optB88-vdW": -3.16, "BEEF-vdW": -2.29}, {"member": "R = benzyl", "note": "A ring has leant over, and binds the metal through its own carbons, so its values are unlike an upright layer's, which in BEEF-vdW is often the lower.", "rev-vdW-DF2": -3.04, "r²SCAN+rVV10": -3.29, "optB88-vdW": -3.1, "BEEF-vdW": -2.14}, {"member": "R = octyl", "note": "A carboxylate has bent over, and binds through its carbon too, with two single C–O bonds. Its dipole is unlike the upright form's.", "rev-vdW-DF2": -2.99, "r²SCAN+rVV10": -3.15, "optB88-vdW": -3.26, "BEEF-vdW": -2.31}, {"member": "R = 1H,1H,2H,2H-perfluorodecyl", "note": "A carboxylate has bent over, and binds through its carbon too, with two single C–O bonds. Its dipole is unlike the upright form's.", "rev-vdW-DF2": -2.93, "r²SCAN+rVV10": -3.19, "optB88-vdW": -3.41, "BEEF-vdW": -2.68}, {"member": "R = 11-aminoundecyl", "note": "A carboxylate has bent over, and binds through its carbon too, with two single C–O bonds. Its dipole is unlike the upright form's.", "rev-vdW-DF2": -3.34, "r²SCAN+rVV10": -3.51, "optB88-vdW": -3.74, "BEEF-vdW": -2.57}, {"member": "R = 11-hydroxyundecyl", "note": "A carboxylate has bent over, and binds through its carbon too, with two single C–O bonds. Its dipole is unlike the upright form's.", "rev-vdW-DF2": -3.34, "r²SCAN+rVV10": -3.52, "optB88-vdW": -3.73, "BEEF-vdW": -2.58}, {"member": "R = undec-10-enyl", "note": "A carboxylate has bent over, and binds through its carbon too, with two single C–O bonds. Its dipole is unlike the upright form's.", "rev-vdW-DF2": -3.16, "r²SCAN+rVV10": -3.33, "optB88-vdW": -3.52, "BEEF-vdW": -2.41}, {"member": "R = undecyl", "note": "A carboxylate has bent over, and binds through its carbon too, with two single C–O bonds. Its dipole is unlike the upright form's.", "rev-vdW-DF2": -3.24, "r²SCAN+rVV10": -3.4, "optB88-vdW": -3.6, "BEEF-vdW": -2.5}, {"member": "R = 12,12,12-trifluorododecyl", "note": "A carboxylate has bent over, and binds through its carbon too, with two single C–O bonds. Its dipole is unlike the upright form's.", "rev-vdW-DF2": -3.4, "r²SCAN+rVV10": -3.59, "optB88-vdW": -3.84, "BEEF-vdW": -2.67}, {"member": "R = biphenyl-4-yl", "note": "A carboxylate has bent over, and binds through its carbon too, with two single C–O bonds. Its dipole is unlike the upright form's.", "rev-vdW-DF2": -2.98, "r²SCAN+rVV10": -3.22, "optB88-vdW": -3.25, "BEEF-vdW": -2.22}, {"member": "R = dodecyl", "note": "A carboxylate has bent over, and binds through its carbon too, with two single C–O bonds. Its dipole is unlike the upright form's.", "rev-vdW-DF2": -3.33, "r²SCAN+rVV10": -3.5, "optB88-vdW": -3.74, "BEEF-vdW": -2.58}, {"member": "R = octadecyl", "note": "A carboxylate has bent over, and binds through its carbon too, with two single C–O bonds. Its dipole is unlike the upright form's.", "rev-vdW-DF2": -3.93, "r²SCAN+rVV10": -4.08, "optB88-vdW": -4.57, "BEEF-vdW": -2.98}], "agreement": {"margin": 0.1, "all methods": {"on_each_member's_sign": {"agree": 15, "disagree": 0}, "on_each_pair's_order": {"agree": 67, "disagree": 7, "too_close_to_tell": 31}}, "r²SCAN+rVV10 against rev-vdW-DF2": {"on_each_member's_sign": {"agree": 15, "disagree": 0}, "on_each_pair's_order": {"agree": 82, "disagree": 0, "too_close_to_tell": 23}, "mean_difference": -0.196, "mean_absolute_difference_as_percent_of_the_mean_size": 6.3, "mean_absolute_difference_in_changes_between_members_as_percent_of_their_mean_size": 14.1}, "optB88-vdW against rev-vdW-DF2": {"on_each_member's_sign": {"agree": 15, "disagree": 0}, "on_each_pair's_order": {"agree": 81, "disagree": 2, "too_close_to_tell": 22}, "mean_difference": -0.303, "mean_absolute_difference_as_percent_of_the_mean_size": 9.8, "mean_absolute_difference_in_changes_between_members_as_percent_of_their_mean_size": 50.4}, "BEEF-vdW against rev-vdW-DF2": {"on_each_member's_sign": {"agree": 15, "disagree": 0}, "on_each_pair's_order": {"agree": 72, "disagree": 5, "too_close_to_tell": 28}, "mean_difference": 0.707, "mean_absolute_difference_as_percent_of_the_mean_size": 22.7, "mean_absolute_difference_in_changes_between_members_as_percent_of_their_mean_size": 45.9}}}, {"quantity": "the change of work function, in eV", "methods_and_checks": ["Plane-wave PAW DFT in VASP 6.6.1, at 0 K with no vibrations. rev-vdW-DF2 relaxed the structures, and r²SCAN+rVV10, optB88-vdW and BEEF-vdW are single points on those. These calculations missed our marks against measured monolayers, as their changes of work function are off by 69 to 87%, mostly too negative, and their energies are unchecked. A second, harder search of 55 random layers found a packing over 0.1 eV lower for 3 of them, by up to 0.3 eV (16%). It moved their changes of work function, which depend strongly on the packing, by about 0.14 eV (12%) on average, and by up to 1.6 eV."], "members": [{"member": "R = ethyl", "note": "A carboxylate has bent over, and binds through its carbon too, with two single C–O bonds. Its dipole is unlike the upright form's.", "rev-vdW-DF2": -0.95, "r²SCAN+rVV10": -1.03, "optB88-vdW": -0.9, "BEEF-vdW": -0.76}, {"member": "R = butyl", "note": "A carboxylate has bent over, and binds through its carbon too, with two single C–O bonds. Its dipole is unlike the upright form's.", "rev-vdW-DF2": -0.94, "r²SCAN+rVV10": -1.0, "optB88-vdW": -0.88, "BEEF-vdW": -0.76}, {"member": "R = 1H,1H,2H,2H-perfluorohexyl", "note": "A carboxylate has bent over, and binds through its carbon too, with two single C–O bonds. Its dipole is unlike the upright form's.", "rev-vdW-DF2": 0.8, "r²SCAN+rVV10": 0.74, "optB88-vdW": 0.87, "BEEF-vdW": 0.98}, {"member": "R = phenyl", "note": "A carboxylate has bent over, and binds through its carbon too. Its dipole is unlike the upright form's. A ring has leant over, and binds the metal through its own carbons, so its values are unlike an upright layer's, which in BEEF-vdW is often the lower.", "rev-vdW-DF2": -1.38, "r²SCAN+rVV10": -1.48, "optB88-vdW": -1.35, "BEEF-vdW": -1.24}, {"member": "R = benzyl", "note": "A ring has leant over, and binds the metal through its own carbons, so its values are unlike an upright layer's, which in BEEF-vdW is often the lower.", "rev-vdW-DF2": -0.87, "r²SCAN+rVV10": -0.95, "optB88-vdW": -0.83, "BEEF-vdW": -0.71}, {"member": "R = octyl", "note": "A carboxylate has bent over, and binds through its carbon too, with two single C–O bonds. Its dipole is unlike the upright form's.", "rev-vdW-DF2": -0.93, "r²SCAN+rVV10": -1.0, "optB88-vdW": -0.88, "BEEF-vdW": -0.77}, {"member": "R = 1H,1H,2H,2H-perfluorodecyl", "note": "A carboxylate has bent over, and binds through its carbon too, with two single C–O bonds. Its dipole is unlike the upright form's.", "rev-vdW-DF2": 0.82, "r²SCAN+rVV10": 0.77, "optB88-vdW": 0.88, "BEEF-vdW": 1.01}, {"member": "R = 11-aminoundecyl", "note": "A carboxylate has bent over, and binds through its carbon too, with two single C–O bonds. Its dipole is unlike the upright form's.", "rev-vdW-DF2": -1.76, "r²SCAN+rVV10": -1.85, "optB88-vdW": -1.7, "BEEF-vdW": -1.56}, {"member": "R = 11-hydroxyundecyl", "note": "A carboxylate has bent over, and binds through its carbon too, with two single C–O bonds. Its dipole is unlike the upright form's.", "rev-vdW-DF2": -0.79, "r²SCAN+rVV10": -0.87, "optB88-vdW": -0.74, "BEEF-vdW": -0.63}, {"member": "R = undec-10-enyl", "note": "A carboxylate has bent over, and binds through its carbon too, with two single C–O bonds. Its dipole is unlike the upright form's.", "rev-vdW-DF2": -0.6, "r²SCAN+rVV10": -0.65, "optB88-vdW": -0.55, "BEEF-vdW": -0.43}, {"member": "R = undecyl", "note": "A carboxylate has bent over, and binds through its carbon too, with two single C–O bonds. Its dipole is unlike the upright form's.", "rev-vdW-DF2": -0.89, "r²SCAN+rVV10": -0.96, "optB88-vdW": -0.83, "BEEF-vdW": -0.72}, {"member": "R = 12,12,12-trifluorododecyl", "note": "A carboxylate has bent over, and binds through its carbon too, with two single C–O bonds. Its dipole is unlike the upright form's.", "rev-vdW-DF2": 0.01, "r²SCAN+rVV10": -0.05, "optB88-vdW": 0.07, "BEEF-vdW": 0.18}, {"member": "R = biphenyl-4-yl", "note": "A carboxylate has bent over, and binds through its carbon too, with two single C–O bonds. Its dipole is unlike the upright form's.", "rev-vdW-DF2": -0.79, "r²SCAN+rVV10": -0.85, "optB88-vdW": -0.73, "BEEF-vdW": -0.62}, {"member": "R = dodecyl", "note": "A carboxylate has bent over, and binds through its carbon too, with two single C–O bonds. Its dipole is unlike the upright form's.", "rev-vdW-DF2": -0.93, "r²SCAN+rVV10": -1.0, "optB88-vdW": -0.87, "BEEF-vdW": -0.76}, {"member": "R = octadecyl", "note": "A carboxylate has bent over, and binds through its carbon too, with two single C–O bonds. Its dipole is unlike the upright form's.", "rev-vdW-DF2": -0.88, "r²SCAN+rVV10": -0.95, "optB88-vdW": -0.82, "BEEF-vdW": -0.71}], "agreement": {"margin": 0.3, "all methods": {"on_each_member's_sign": {"agree": 14, "disagree": 0, "too_close_to_tell": 1}, "on_each_pair's_order": {"agree": 63, "disagree": 0, "too_close_to_tell": 42}}, "r²SCAN+rVV10 against rev-vdW-DF2": {"on_each_member's_sign": {"agree": 14, "disagree": 0, "too_close_to_tell": 1}, "on_each_pair's_order": {"agree": 63, "disagree": 0, "too_close_to_tell": 42}, "mean_difference": -0.07, "mean_absolute_difference_as_percent_of_the_mean_size": 7.9, "mean_absolute_difference_in_changes_between_members_as_percent_of_their_mean_size": 2.2}, "optB88-vdW against rev-vdW-DF2": {"on_each_member's_sign": {"agree": 14, "disagree": 0, "too_close_to_tell": 1}, "on_each_pair's_order": {"agree": 63, "disagree": 0, "too_close_to_tell": 42}, "mean_difference": 0.0547, "mean_absolute_difference_as_percent_of_the_mean_size": 6.1, "mean_absolute_difference_in_changes_between_members_as_percent_of_their_mean_size": 1.4}, "BEEF-vdW against rev-vdW-DF2": {"on_each_member's_sign": {"agree": 14, "disagree": 0, "too_close_to_tell": 1}, "on_each_pair's_order": {"agree": 63, "disagree": 0, "too_close_to_tell": 42}, "mean_difference": 0.172, "mean_absolute_difference_as_percent_of_the_mean_size": 19.3, "mean_absolute_difference_in_changes_between_members_as_percent_of_their_mean_size": 2.3}}}]}